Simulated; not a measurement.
{"property": "how strain changes a point defect's energies", "host": "zircon-type HfSiO4", "formula": "HfSiO4", "defect": "B on a site of Si paired with Y on a site of Hf", "symbol": "B_Si–Y_Hf", "method": "Plane-wave PAW DFT, in a supercell of 180 sites with one k-point away from Γ, Gaussian smearing of 0.01 eV and no symmetry, at 0 K and without vibrations, dispersion or spin–orbit coupling. Each charge starts from its own lowest site, structure and spin, which a search of many sites, rebonded shapes and random moves had found in r²SCAN and HSE06, without strain and with an older build. HSE06 relaxed the atoms to 0.005 eV/Å without strain, and to 0.01 at each strain of the series. DD-r²SCAN and r²SCAN each moved the atoms again, without strain. Each method has its own lattice and elastic constants, and its cutoff's middle is 510 eV in HSE06, 570 eV in DD-r²SCAN and 570 eV in r²SCAN. DD-r²SCAN is a dielectric-dependent global hybrid on r²SCAN, whose 26.9% of exact exchange is the inverse of r²SCAN's optical permittivity. Each relaxed cell was searched for lower electronic states, with an open shell's net spin held. A strained one starts from the unstrained structure and magnetic order, so another form may come lower under strain. Dipoles come from the stress less the perfect supercell's, averaged over the defect's own symmetry. Charged formation energies have Kumagai and Oba's correction, with r²SCAN's static permittivity and its slope in the strain. Their dipoles take the band edge's own slope, in place of the program's estimated offset.", "known_error": "Against measurements, and as a share of their mean size, HSE06 missed the volumes of 12 dopants in Si, Ge, GaAs and diamond by 20% on average, the pressure shifts of 16 levels in Si, Ge, GaAs and InP by 19%, and the traceless dipoles of 6 defects in Si and diamond by 26%, with every clear sign right. Most of those levels' shifts are largely the band's own. No other host was checked, and so no oxide or nitride.", "definitions": "Strain and stress are positive in tension. The conventional cell's a lies along x and its b in the plane of x and y, and tensors are listed as xx, yy, zz, yz, xz and xy. The elastic dipole is minus the formation energy's slope in the strain, with the atoms' chemical potentials fixed. The relaxation volume is that energy's slope in the pressure, where 1 Å³ is 6.24 meV/GPa. It's the crystal's change of volume at a fixed number of sites. An atom's listed neighbours are only its nearest, and may leave out bonds that are over about a tenth longer. A charged defect's values depend on where its electrons go, and have the Fermi level tied to the valence band's top unless they name the conduction band. Where a strain splits either edge, dipoles and slopes take its mean, while the series takes the highest valence state and the lowest conduction one. Under biaxial strain the crystal is a film on the named plane with a free face, and under uniaxial stress a bar along the named direction with free sides, both by linear elasticity. Slopes are for the printed orientation under each equivalent plane or direction. The series takes at each sign the one that lowers the energy most, as if the defect could turn. Each charge is oriented and turned by itself, so the difference of two charges' printed slopes needn't be a level's. The values hold only for the printed form and its copies under the host's symmetry. Any form on an unlike site or along an unlike bond wasn't strained, though it can lie close in energy and have slopes of the other sign.", "notes": ["At the charge -2: In the search this pair lay above its separated parts at every Fermi level, so it isn't bound, and would last only while they can't move.", "All the methods share a supercell and k-point that needn't have the host's symmetry. Where an unpaired electron has nearly equal orbitals to choose from, that can pick one or turn the dipole."], "host_crystal": {"space_group": "I4_1/amd", "a_b_c_Å": {"HSE06": [6.591, 6.591, 5.958], "DD-r²SCAN": [6.552, 6.552, 5.937], "r²SCAN": [6.581, 6.581, 5.971]}, "volume_per_atom_Å3": {"HSE06": 10.78, "DD-r²SCAN": 10.62, "r²SCAN": 10.78}, "bulk_modulus_GPa": {"HSE06": 231, "DD-r²SCAN": 248, "r²SCAN": 235}, "elastic_constants_in_HSE06_GPa": {"C11": 438, "C12": 66, "C13": 155, "C33": 507, "C44": 116, "C66": 53}, "band_gap_eV": {"HSE06": 7.24, "DD-r²SCAN": 8.67, "r²SCAN": 5.99}, "gap_under_pressure_meV_per_GPa": {"HSE06": 24.6, "DD-r²SCAN": 24.3, "r²SCAN": 24.8}, "dipole_to_add_per_unit_charge_for_the_conduction_band_in_HSE06_eV": [5.8, 5.8, 5.3, 0.0, 0.0, 0.0]}, "states": [{"charge": 0, "net_spin_μB": 0, "structure_in_HSE06": {"point_group_within_0.1_Å": "m", "in_words": "One Y has 7 O at 2.17 to 2.36 Å, 1 O at 2.67 Å and 2 Si at 3.00 to 3.01 Å, and lies on a site of Hf, which in the perfect crystal has 8 neighbours at a mean 2.19 Å. One B has 4 O at 1.38 to 1.52 Å, and lies 0.36 Å from a site of Si, which in the perfect crystal has 4 neighbours at a mean 1.62 Å. The host's other largest moves are O by 0.50 Å and O by 0.46 Å.", "nearest_atoms_Å": ["Y -1.68 0.00 -0.92", "B 1.68 0.00 0.92", "O 1.66 -1.14 1.69", "O 1.66 1.15 1.69", "O 2.44 0.00 -0.38", "O 0.95 0.00 -0.42", "O -3.81 -0.01 -0.54", "O -1.61 -2.18 -1.33", "O -1.61 2.17 -1.33", "O -1.58 1.24 1.05", "O -1.58 -1.25 1.05", "O -2.88 0.00 -2.92", "O -0.37 0.00 -2.88", "Si -1.61 0.00 2.08", "Si -1.63 0.00 -3.93"]}, "Bader_charges_and_volumes_in_HSE06": "Y +2.32 e and 11.5 Å³; B +2.43 e and 1.3 Å³; the perfect host's Hf +2.85 e and 9.4 Å³; the perfect host's O -1.54 e and 13.1 Å³; the perfect host's Si +3.30 e and 2.8 Å³", "elastic_dipole_eV": {"HSE06": [11.0, 4.3, 10.3, 0.0, -1.6, 0.0], "DD-r²SCAN": [10.3, 4.7, 10.9, 0.0, -1.7, 0.0], "r²SCAN": [9.6, 4.7, 10.2, 0.0, -1.7, 0.0]}, "relaxation_volume_Å3": {"HSE06": 5.7, "DD-r²SCAN": 5.3, "r²SCAN": 5.4}, "slopes_of_the_formation_energy": {"meV_per_%_of_biaxial_strain": {"(0 0 1)": {"HSE06": -89, "DD-r²SCAN": -84, "r²SCAN": -79}}, "meV_per_%_of_strain_under_uniaxial_stress": {"[1 0 0]": {"HSE06": -78, "DD-r²SCAN": -69, "r²SCAN": -63}, "[0 1 0]": {"HSE06": -7, "DD-r²SCAN": -10, "r²SCAN": -12}}}}, {"charge": -1, "net_spin_μB": 1, "structure_in_HSE06": {"point_group_within_0.04_Å": "m", "in_words": "One Y has 8 O at 2.22 to 2.45 Å and 2 Si at 2.98 to 3.02 Å, and lies on a site of Hf, which in the perfect crystal has 8 neighbours at a mean 2.19 Å. One B has 4 O at 1.46 to 1.48 Å, and lies 0.18 Å from a site of Si, which in the perfect crystal has 4 neighbours at a mean 1.62 Å. The host's other largest moves are O by 0.36 Å. The largest moments, in μB, are 0.44 on O and 0.44 on O.", "nearest_atoms_Å": ["Y -1.68 0.00 -0.81", "B 1.68 0.00 0.81", "O 1.62 -1.14 1.72", "O 1.62 1.14 1.72", "O 0.72 0.00 -0.32", "O 2.76 0.00 -0.20", "O -3.87 -0.01 -0.44", "O -1.69 -2.18 -1.23", "O -1.69 2.18 -1.23", "O -1.68 1.25 1.16", "O -1.69 -1.25 1.16", "O -0.44 0.00 -2.80", "O -2.94 0.01 -2.82", "Si -1.70 0.00 2.17", "Si -1.69 0.01 -3.83"]}, "Bader_charges_and_volumes_in_HSE06": "Y +2.32 e and 11.3 Å³; B +2.43 e and 1.2 Å³", "elastic_dipole_eV": {"HSE06": [4.6, 3.2, 4.4, 0.0, 0.2, 0.0], "DD-r²SCAN": [4.6, 3.6, 4.6, 0.0, 0.1, 0.0], "r²SCAN": [4.2, 3.5, 4.4, 0.0, 0.1, 0.0]}, "relaxation_volume_Å3": {"HSE06": 2.8, "DD-r²SCAN": 2.7, "r²SCAN": 2.7}, "relaxation_volume_with_the_Fermi_level_at_the_conduction_band_Å3": {"HSE06": -1.2, "DD-r²SCAN": -1.2, "r²SCAN": -1.3}, "slopes_of_the_formation_energy": {"meV_per_%_of_biaxial_strain": {"(0 0 1)": {"HSE06": -51, "DD-r²SCAN": -54, "r²SCAN": -50}}, "meV_per_%_of_strain_under_uniaxial_stress": {"[1 0 0]": {"HSE06": -32, "DD-r²SCAN": -31, "r²SCAN": -27}, "[0 1 0]": {"HSE06": -17, "DD-r²SCAN": -20, "r²SCAN": -20}}}}, {"charge": -2, "net_spin_μB": 0, "structure_in_HSE06": {"point_group_within_0.1_Å": "m", "in_words": "One Y has 8 O at 2.23 to 2.42 Å and 2 Si at 2.97 to 3.02 Å, and lies on a site of Hf, which in the perfect crystal has 8 neighbours at a mean 2.19 Å. One B has 4 O at 1.45 to 1.52 Å, and lies on a site of Si, which in the perfect crystal has 4 neighbours at a mean 1.62 Å.", "nearest_atoms_Å": ["Y -1.64 0.00 -0.72", "B 1.64 0.00 0.72", "O 0.56 0.00 -0.24", "O 2.80 0.00 -0.22", "O 1.62 -1.14 1.72", "O 1.62 1.14 1.72", "O -1.72 -2.19 -1.14", "O -1.72 2.19 -1.15", "O -3.88 -0.01 -0.37", "O -0.43 0.01 -2.72", "O -1.74 1.26 1.25", "O -1.74 -1.26 1.25", "O -2.96 0.01 -2.75", "Si -1.73 0.00 2.25", "Si -1.69 0.01 -3.74"]}, "Bader_charges_and_volumes_in_HSE06": "Y +2.32 e and 11.1 Å³; B +2.42 e and 1.3 Å³", "elastic_dipole_eV": {"HSE06": [5.5, 5.3, 2.0, 0.0, 0.0, 0.0], "DD-r²SCAN": [6.0, 5.8, 2.2, 0.0, -0.1, 0.0], "r²SCAN": [5.9, 5.7, 2.4, 0.0, 0.0, 0.0]}, "relaxation_volume_Å3": {"HSE06": 3.2, "DD-r²SCAN": 3.3, "r²SCAN": 3.4}, "relaxation_volume_with_the_Fermi_level_at_the_conduction_band_Å3": {"HSE06": -4.7, "DD-r²SCAN": -4.5, "r²SCAN": -4.5}, "slopes_of_the_formation_energy": {"meV_per_%_of_biaxial_strain": {"(0 0 1)": {"HSE06": -96, "DD-r²SCAN": -105, "r²SCAN": -101}}, "meV_per_%_of_strain_under_uniaxial_stress": {"[1 0 0]": {"HSE06": -46, "DD-r²SCAN": -50, "r²SCAN": -49}, "[0 1 0]": {"HSE06": -44, "DD-r²SCAN": -49, "r²SCAN": -47}}}}], "levels": [{"transition": "(0/-1)", "above_the_valence_band_eV": {"HSE06": 1.55, "DD-r²SCAN": 2.1, "r²SCAN": 0.45}, "growth_of_its_distance_from_the_valence_band_meV_per_GPa": {"HSE06": -18, "DD-r²SCAN": -16, "r²SCAN": -16}, "growth_of_its_distance_from_the_conduction_band_meV_per_GPa": {"HSE06": 43, "DD-r²SCAN": 40, "r²SCAN": 41}}, {"transition": "(-1/-2)", "above_the_valence_band_eV": {"HSE06": 1.61, "DD-r²SCAN": 2.34, "r²SCAN": 0.87}, "growth_of_its_distance_from_the_valence_band_meV_per_GPa": {"HSE06": 3, "DD-r²SCAN": 3, "r²SCAN": 4}, "growth_of_its_distance_from_the_conduction_band_meV_per_GPa": {"HSE06": 22, "DD-r²SCAN": 21, "r²SCAN": 20}}], "agreement_of_the_methods": "Each of the defect's volumes and slopes has 3 methods. Of the 18 that aren't close to zero, they agree on every sign, and their range is a median 8% of the largest size. They agree on the order of the charges' volumes.", "series_in_HSE06": {"hydrostatic_pressure": {"volume_change_%": [-1.5, 0.0, 1.5], "pressure_GPa": [3.61, 0.0, -3.33], "band_gap_eV": [7.323, 7.238, 7.152], "charge_0": {"change_in_formation_energy_meV": [116, 0, -130], "mean_distance_from_Y_to_its_7_nearest_O_Å": [2.27, 2.281, 2.293], "mean_distance_from_B_to_its_4_nearest_O_Å": [1.443, 1.447, 1.451]}, "charge_-1": {"change_in_formation_energy_meV": [53, 0, -66], "mean_distance_from_Y_to_its_8_nearest_O_Å": [2.299, 2.313, 2.329], "mean_distance_from_B_to_its_4_nearest_O_Å": [1.464, 1.468, 1.473]}, "charge_-2": {"change_in_formation_energy_meV": [64, 0, -77], "mean_distance_from_Y_to_its_8_nearest_O_Å": [2.291, 2.304, 2.317], "mean_distance_from_B_to_its_4_nearest_O_Å": [1.49, 1.497, 1.503]}, "(0/-1)_above_the_valence_band_eV": [1.492, 1.555, 1.618], "(-1/-2)_above_the_valence_band_eV": [1.625, 1.614, 1.604], "notes": ["At +1.5%, the two levels of the charge -1 are in reverse order, so it isn't stable at any Fermi level there."]}, "biaxial_strain_on_(0 0 1)": {"strain_%": [-2.0, -1.0, 0.0, 1.0, 2.0], "stress_GPa": [-9.11, -4.33, 0.0, 3.88, 7.31], "volume_change_per_unit_strain": 1.39, "band_gap_eV": [7.374, 7.32, 7.238, 7.15, 7.062], "rise_of_the_valence_top_beyond_its_mean_slope_meV": [-2, 1, 0, 5, 11], "charge_0": {"change_in_formation_energy_meV": [114, 74, 0, -102, -226], "mean_distance_from_Y_to_its_7_nearest_O_Å": [2.269, 2.275, 2.281, 2.288, 2.294], "mean_distance_from_B_to_its_4_nearest_O_Å": [1.442, 1.445, 1.447, 1.448, 1.449]}, "charge_-1": {"change_in_formation_energy_meV": [66, 40, 0, -63, -143], "mean_distance_from_Y_to_its_8_nearest_O_Å": [2.291, 2.302, 2.313, 2.325, 2.337], "mean_distance_from_B_to_its_4_nearest_O_Å": [1.462, 1.466, 1.468, 1.471, 1.472]}, "charge_-2": {"change_in_formation_energy_meV": [163, 84, 0, -110, -235], "mean_distance_from_Y_to_its_8_nearest_O_Å": [2.284, 2.294, 2.304, 2.314, 2.325], "mean_distance_from_B_to_its_4_nearest_O_Å": [1.487, 1.492, 1.497, 1.501, 1.504]}, "(0/-1)_above_the_valence_band_eV": [1.508, 1.521, 1.555, 1.594, 1.638], "(-1/-2)_above_the_valence_band_eV": [1.711, 1.659, 1.614, 1.567, 1.522], "notes": ["At +1% and +2%, the two levels of the charge -1 are in reverse order, so it isn't stable at any Fermi level there."]}, "uniaxial_stress_along_[1 0 0]_unless_another_is_named": {"strain_%": [-1.0, 0.0, 1.0], "stress_GPa": [-4.05, 0.0, 3.74], "volume_change_per_unit_strain": 0.66, "band_gap_eV": [7.277, 7.238, 7.197], "charge_0": {"direction": ["[0 1 0]", null, "[1 0 0]"], "change_in_formation_energy_meV": [6, 0, -88], "mean_distance_from_Y_to_its_7_nearest_O_Å": [2.276, 2.281, 2.282], "mean_distance_from_B_to_its_4_nearest_O_Å": [1.444, 1.447, 1.446]}, "charge_-1": {"direction": ["[0 1 0]", null, "[1 0 0]"], "change_in_formation_energy_meV": [14, 0, -38], "mean_distance_from_Y_to_its_8_nearest_O_Å": [2.309, 2.313, 2.32], "mean_distance_from_B_to_its_4_nearest_O_Å": [1.466, 1.468, 1.469]}, "charge_-2": {"direction": ["[0 1 0]", null, "[1 0 0]"], "change_in_formation_energy_meV": [41, 0, -52], "mean_distance_from_Y_to_its_8_nearest_O_Å": [2.3, 2.304, 2.309], "mean_distance_from_B_to_its_4_nearest_O_Å": [1.495, 1.497, 1.499]}, "(0/-1)_above_the_valence_band_eV": [1.563, 1.555, 1.606], "(-1/-2)_above_the_valence_band_eV": [1.641, 1.614, 1.6], "notes": ["At +1%, the two levels of the charge -1 are in reverse order, so it isn't stable at any Fermi level there."]}}, "run_times": ["HSE06 relaxation and search for lower states of the perfect supercell, in the DFT code (180 atoms): 38 s on one H200.", "HSE06 relaxation and search for lower states, in the DFT code, 3 runs (180 atoms): 48 to 52 s each on one H100.", "HSE06 relaxations and searches for lower states under strain of the perfect supercell, in the DFT code, 4 runs (180 atoms): 69 to 143 s each on one H200.", "HSE06 relaxations and searches for lower states under strain, in the DFT code, 3 runs (180 atoms): 287 to 363 s each on one H100.", "DD-r²SCAN relaxation and search for lower states of the perfect supercell, in the DFT code (180 atoms): 55 s on one H200.", "DD-r²SCAN relaxation and search for lower states, in the DFT code, 3 runs (180 atoms): 62 to 79 s each on one H100.", "r²SCAN relaxation and search for lower states of the perfect supercell, in the DFT code (180 atoms): 201 s on 16 vCPUs (AMD EPYC).", "r²SCAN relaxation and search for lower states, in the DFT code, 3 runs (180 atoms): 299 to 534 s each on 16 vCPUs (Intel Xeon 6975P-C)."]}